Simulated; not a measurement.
{"formula": "La3Cu2In9", "space_group": "Immm", "property": "Bader charges", "method": {"name": "r²SCAN, with Bader's analysis of the density", "program": "our DFT code", "known_error": "In our tests on over 100 crystals, our DFT code's and VASP's mean charges of an element differed by 0.01 e in the median, and by about 0.3 e at most, in perchlorates, where our DFT code's match a calculation with all the electrons."}, "notes": ["Sites are numbered by element in the order of the structure's list, and are given only where an element's atoms differ by 0.05 e or more.", "A Bader charge is not an oxidation state: in a salt it's usually smaller, and in an alloy it also counts how the atoms share the space.", "Our own script averages the atoms' charges, and gives any maximum of the density on a bond between two like atoms of a non-metal or metalloid to those atoms.", "Electrons between the atoms, as in an electride, count as an atom's unless the density has a maximum there."], "structure": {"cell": {"a": 4.666, "b": 11.147, "c": 13.338}, "sites": [["La", "2a", 0, 0, 0], ["La", "4i", 0, 0, 0.3204], ["Cu", "4h", 0, 0.2143, 0.5], ["In", "2d", 0.5, 0, 0.5], ["In", "8l", 0, 0.2787, 0.1266], ["In", "8l", 0, 0.3705, 0.3417]], "relaxed_in": "r²SCAN", "starting_structure": "a guess, made by putting other elements into a known structure and scaling its cell"}, "values": {"mean_charges_e": {"La": 1.36, "Cu": -0.42, "In": -0.36}, "charges_of_unlike_sites_e": {"La1": 1.32, "La2": 1.38, "In1": -0.4, "In2": -0.25, "In3": -0.46}, "mean_basin_volumes_Å3": {"La": 25.0, "Cu": 18.5, "In": 26.1}}, "ground_state": {"method": "r²SCAN", "program": "our DFT code", "energy_above_hull_meV_per_atom": 62, "magnetic_order": "none"}, "run_times": {"this_property": ["Our DFT code, r²SCAN single point with Bader charges (14 atoms, 288 k-points): 37 s on 16 vCPUs (Intel Xeon)."]}}